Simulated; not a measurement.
{"reaction": "MoOF4 + HOSiH2OSiH2OH → MoO(OSiH2OSiH2OH)F3 + HF", "site": "HOSiH2OSiH2OH stands for a pair of neighbouring silanols. The surface is silica.", "what": "Exchange. It was sought as a relay, in which the first OH binds to the molecule's centre and gives its H to the second OH, which gives its own to the ligand.", "about": "In area-selective deposition, unwanted growth often starts at a few sites or flaws of the surface that should stay bare. This is one first reaction at such a site, of a precursor, a fragment of one, an inhibitor, a co-reactant or a by-product. The second reactant is a small molecule that stands for one site of a surface, and its other groups only cap the bonds that would go on into the solid. It's free in the gas, so it lacks the solid's stiffness, crowding and neighbouring sites, and a cap that bends round and binds can set a value or a trend. Each molecule is taken as a monomer, though some dimerise, as many of Al's do. The entropies and rates are those of two free molecules, so they don't give a chance of sticking to a surface. The reaction was listed by rule, so the same pair may react faster in another way, and its molecules may never have been made. A complex may be held by a cap, and needn't be the lowest. Formulas show which atoms were joined at the start, and no multiple bonds.", "method": {"program": "PySCF 2.15.1, in Gaussian basis sets with density fitting. Elements beyond Kr have scalar-relativistic core potentials, and lighter ones no relativity.", "search": "The learned potential OrbMol-v2 searched each molecule's shapes, conformers and spins. It sought the path from random guesses with the bonds half made, and by drawing the free molecules together, and followed each saddle down on both sides. Isomers of one complex are taken to interconvert freely.", "structures": "The lowest few forms of each molecule and the lowest path's saddles were relaxed in ωB97X-D3(BJ), in def2-TZVP with def2-SVP on C and H. So were that path's intermediates, and the reactants' complex and the deepest one where the potential binds them by over 34 kJ/mol, in one whole spin. That functional also gave the harmonic vibrations (by finite differences), the dipoles, the Mayer bond orders and the Hirshfeld charges, whose free atoms are spherical, spin-restricted Hartree–Fock ones.", "energies": "Single points on those structures in def2-TZVPD, with no counterpoise correction. ωB97M-V is the main method, and each molecule has the spin that is lowest in it. Open shells are unrestricted, and so is a singlet saddle, pair's complex or molecule with a partly filled d shell, where ωB97X-D3(BJ) finds that lower. Those states were tested for stability only in that functional, from which the others start. The d⁰ molecules of Cr, Ru and Os were tested too, unless a doubt says otherwise, but are taken as open shells only where all four functionals prefer that by 8 kJ/mol or more, since exact exchange favours it. Other singlet molecules are restricted and untested. r²SCAN has no exact exchange, and usually puts barriers too low. Spin–orbit coupling is left out, but for the levels of free O, OH and halogen atoms, which are from separate first-order PBE0 runs in our DFT code.", "CCSD(T)": "On restricted Hartree–Fock orbitals with a frozen core, in def2-TZVPP, plus MP2's change on going to def2-QZVPP. It isn't extrapolated to a complete basis. Transition metals' outer s and p shells, and the d shells of Ga to Br and In to I, are correlated in these valence bases with no counterpoise correction, which overbinds their saddles and complexes (by up to 26 kJ/mol, or 39%, in a few tests in MP2).", "thermal_terms": "Ideal gases at 1 bar, of rigid rotors with unscaled harmonic vibrations, each in one conformer. The entropy of modes under about 100 cm⁻¹ is damped by Grimme's formula. All the methods share these terms.", "rates": "Transition-state theory from the free reactants over each saddle, with Eckart's tunnelling. That is in series with their meeting, as hard spheres 5 Å across, and with the products' parting, by detailed balance with such a meeting (or for a single product, with its falling apart at kT/h). They're forward rates, in the limit of high pressure, with any complex in a steady state. An error of 10 kJ/mol changes one eightfold at 300 °C. The shared entropies' error can be tenfold too, and isn't in the spread."}, "known_errors": ["Against measurements on small molecules, ωB97M-V missed three of our five marks. Its reaction enthalpies are off by 7 kJ/mol on average (8%) in 27 cases with no transition metal, which passed, and by 20 (24%) in 14 with one, which missed. Its 16 rates of abstraction are off threefold on average, which passed. Its 12 other rates are off twentyfold, and their changes between like cases by 106%, which missed. The worst are its only two of transition metals: Ti(NMe2)4 with NH3 is ten million times too slow, for no known reason, and Fe(CO)4 with H2, which changes spin, 20,000 times too fast. Its 20 activation energies are off by 7 kJ/mol (42%), which missed. In that order CCSD(T), which lacks that Ti case, is off by 6%, 16%, elevenfold, eightfold and 21%. Four more cases have no calculated rate. Nearly all the rates are of silanes and germanes, and none is of Mo, W, Ru, Rh or Ir, nor of an exchange between centres, a silylation, an addition to an oxo or a transfer of O.", "In 47 random cases with a rate, most of them small, a separate search from other random starts gave one over ten times higher in 1 (2%), by 300,000 times, and over ten times lower in 2.", "DFT refines only the potential's lowest saddle for a stage, unless that fails. ", "No site's model was checked against a measurement on a surface. So a small difference between two sites may be chance."], "molecules": {"MoOF4": {"spin": "singlet", "reacting_bonds": ["Mo–F 1.84 Å, order 0.90"], "charges_e": ["Mo +1.13"], "dipole_D": 0.24, "symmetry_number": 4}, "HOSiH2OSiH2OH": {"spin": "singlet", "reacting_bonds": ["H–O 0.97 Å, order 0.93", "H–O 0.96 Å, order 0.94"], "dipole_D": 2.44, "symmetry_number": 1}, "MoO(OSiH2OSiH2OH)F3": {"spin": "singlet", "reacting_bonds": ["Mo–O 1.85 Å, order 0.96", "H–O 0.97 Å, order 0.92"], "charges_e": ["Mo +1.05"], "dipole_D": 3.36, "symmetry_number": 1}, "HF": {"spin": "singlet", "reacting_bonds": ["H–F 0.93 Å, order 0.97"], "dipole_D": 1.9, "symmetry_number": 1}}, "reaction_enthalpy_at_298_K_kJ_mol": {"ωB97M-V": -42.9, "PW6B95-D3(BJ)": -47.7, "PBE0-D3(BJ)": -40.5, "r²SCAN-D4": -36.8, "CCSD(T)": -56.0, "range": "19.2 kJ/mol, 43% of their mean size", "signs": "agree"}, "of_which_zero_point_kJ_mol": -3.5, "reaction_entropy_at_298_K_J_mol_K": -49.9, "ωB97M-V_reaction_free_energy_at_1_bar_kJ_mol": {"100 °C": -24.3, "200 °C": -19.6, "300 °C": -15.0, "400 °C": -10.6}, "paths": [{"whole_spin": "singlet", "tries": 152, "path": "The lowest found. A lower one may exist.", "stages": [{"saddle_between": "the reactants' complex and the products' complex, by descents on the potential, whose saddle is like this one", "imaginary_mode_cm-1": "666i", "enthalpy_over_the_free_reactants_at_298_K_kJ_mol": {"ωB97M-V": -9.8, "PW6B95-D3(BJ)": -5.3, "PBE0-D3(BJ)": -13.1, "r²SCAN-D4": -19.9, "range": "14.6 kJ/mol, 121% of their mean size", "signs": "agree"}, "of_which_zero_point_kJ_mol": -2.1, "entropy_at_298_K_J_mol_K": -213.5, "parting": ["Mo–F 2.09 Å, order 0.49", "H–O 1.29 Å, order 0.35", "H–O 1.05 Å, order 0.74"], "forming": ["Mo–O 2.05 Å, order 0.57", "H–F 1.40 Å, order 0.22", "H–O 1.15 Å, order 0.59"], "charge_on_the_first_reactants_atoms_e": -0.15, "structure_Å": "Mo 0.00 0.00 0.00; F -0.21 1.83 -0.32; F -0.38 0.65 1.95; F 0.40 -1.57 0.85; F -1.79 -0.32 -0.10; O 0.45 -0.41 -1.53; O 1.65 1.69 2.61; H 0.65 1.37 2.56; Si 2.00 3.27 2.08; H 0.74 4.02 1.99; H 2.97 3.85 3.03; O 2.70 3.05 0.62; Si 2.80 1.71 -0.33; H 4.21 1.27 -0.39; H 2.23 1.95 -1.67; O 1.91 0.56 0.50; H 1.90 1.02 1.70"}], "lowest_complexes_found": [{"what": "an intermediate that of the reacting bonds has only the old H–O and the new H–F, off the path that was found", "enthalpy_over_the_free_reactants_at_298_K_kJ_mol": {"ωB97M-V": -84.6, "PW6B95-D3(BJ)": -86.8, "PBE0-D3(BJ)": -83.7, "r²SCAN-D4": -81.9, "range": "4.9 kJ/mol, 6% of their mean size", "signs": "agree"}, "entropy_at_298_K_J_mol_K": -183.4, "parting": ["Mo–F 3.79 Å, order 0.00", "H–O 0.98 Å, order 0.87", "H–O 4.65 Å, order 0.00"], "forming": ["Mo–O 2.41 Å, order 0.26", "H–F 0.95 Å, order 0.89", "H–O 3.67 Å, order 0.00"], "other_bonds_between_the_two": ["Mo–O 1.83 Å, order 1.01"], "charge_on_the_first_reactants_atoms_e": -0.09}, {"what": "the reactants' complex", "enthalpy_over_the_free_reactants_at_298_K_kJ_mol": {"ωB97M-V": -78.9, "PW6B95-D3(BJ)": -76.8, "PBE0-D3(BJ)": -71.9, "r²SCAN-D4": -75.7, "range": "7.0 kJ/mol, 9% of their mean size", "signs": "agree"}, "entropy_at_298_K_J_mol_K": -176.4, "parting": ["Mo–F 1.88 Å, order 0.80", "H–O 0.97 Å, order 0.90", "H–O 0.97 Å, order 0.92"], "forming": ["Mo–O 2.37 Å, order 0.28", "H–F 1.98 Å, order 0.03", "H–O 2.53 Å, order 0.03"], "charge_on_the_first_reactants_atoms_e": -0.07}]}], "rates": {"°C": [100, 200, 300, 400], "log10_rate_constant_cm3_per_molecule_and_s": {"ωB97M-V": [-16.2, -16.3, -16.3, -16.3], "PW6B95-D3(BJ)": [-16.8, -16.8, -16.7, -16.7], "PBE0-D3(BJ)": [-15.7, -15.9, -16.0, -16.1], "r²SCAN-D4": [-14.8, -15.2, -15.4, -15.5], "range": [2.0, 1.6, 1.3, 1.2]}, "ωB97M-V_log10_chance_per_collision": [-6.6, -6.8, -6.8, -6.9], "ωB97M-V_limited_at_300_°C_by": "a saddle", "ωB97M-V_tunnelling_factor_at_the_highest_saddle": [1.0, 1.0, 1.0, 1.0]}, "doubts": ["Only paths on which the neighbouring OH passes the proton on were sought here, and the direct one may be lower.", "Some of these results are doubtful; see the notes after them."], "notes_on_the_results": {"doubts": ["In the product the new group has bent back and binds the metal again (Mo–O 2.46 Å, order 0.26), which lowers its enthalpy and entropy. A surface may not allow that, unless it's by a neighbouring group of the site itself.", "Its highest saddle lies below the free reactants in electronic energy, where transition-state theory overstates the rate. No barrier was sought on the way into the complex before it."]}, "run_times": ["search over shapes, conformers and spins, with the learned potential OrbMol-v2, 4 runs (2 to 15 atoms): 12 to 61 s each on 4 vCPUs (AMD EPYC, Intel Xeon).", "ωB97X-D3(BJ) relaxations and vibrations, and single points in four functionals, in PySCF, 2 runs (6 to 11 atoms): 175 to 267 s each on 8 vCPUs (AMD EPYC).", "ωB97X-D3(BJ) relaxations and vibrations, and single points in four functionals, in PySCF (15 atoms): 1,928 s on 16 vCPUs (AMD EPYC).", "ωB97X-D3(BJ) relaxations and vibrations, and single points in four functionals, in PySCF (2 atoms): 10 s on 4 vCPUs (AMD EPYC).", "search for a reaction's path, with the learned potential OrbMol-v2, 2 runs (17 atoms): 451 to 627 s each on 16 vCPUs (AMD EPYC).", "ωB97X-D3(BJ) saddle search and vibrations, and single points in four functionals, in PySCF (17 atoms): 1,403 s on 16 vCPUs (Intel Xeon).", "ωB97X-D3(BJ) relaxation of a complex, its vibrations, and single points in four functionals, in PySCF, 2 runs (17 atoms): 2,171 to 2,547 s each on 16 vCPUs (AMD EPYC).", "CCSD(T) in a triple-zeta basis, and MP2 in that and a quadruple-zeta one, in PySCF, 2 runs (6 to 11 atoms): 485 to 599 s each on 8 vCPUs (AMD EPYC).", "CCSD(T) in a triple-zeta basis, and MP2 in that and a quadruple-zeta one, in PySCF (15 atoms): 5,487 s on 32 vCPUs (AMD EPYC).", "CCSD(T) in a triple-zeta basis, and MP2 in that and a quadruple-zeta one, in PySCF (2 atoms): 4 s on 4 vCPUs (AMD EPYC)."]}